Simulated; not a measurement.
{"material": "P6/mmm TaB₂(10-11) on Fm-3m RbCl(100)", "family": "metals on semiconductors and insulators", "design": {"substrate": "RbCl", "film": "TaB2", "fit": 1}, "method": "One abrupt interface between two stoichiometric slabs in vacuum, at 0 K, with the film strained to the substrate. Indices are on the axes of each space group's standard setting. Each crystal was relaxed beforehand in r²SCAN+rVV10 in VASP. The learned potential PET-MAD ranked its faces and endings, and with D3 chose the arrangement, and but for magnetic metals and some other magnets set the film's thinning and inner displacements and each slab's far face, which DFT holds as they are. r²SCAN+rVV10 in our DFT code (PAW, 480 eV, dipole correction) relaxed up to 6 Å on each side of the interface, and the same atoms of each slab alone, for up to three pairs of endings. The values are those of the pair with the highest work of separation less the cost of its two cuts, which is the potential's less what the bare slabs gain in DFT. Band edges are those of the unstrained bulk crystals in HSE06, plus any spin–orbit shift from r²SCAN in VASP, lined up by the atoms' potentials in each slab's middle, and followed to the interface along any field there.", "check_against_measurements": {"summary": "The barriers were compared with published measurements on 249 pairs, whatever face was measured and with a pair's two barriers related by its measured gap, and were 0.45 eV off for electrons and 0.53 for holes (root mean square), with the largest misses on wide gaps. Their differences between two substrates under one metal beat predicting none, though for electrons only narrowly without the gaps of over 5 eV, but those between two metals on one substrate didn't: they were 0.44 eV off against 0.38, though 70% of those measured at 0.2 eV or more had the right sign. The works were compared with those of 62 pairs, mostly from liquid drops on ceramics or glass and then raised by 28% (the median by which the solid metals' calculated surface energies exceed their liquids' measured surface tensions), and were 0.76 J/m² too high on average, most of all on nitrides, SiC and diamond, and their differences were worse than predicting none (1.04 against 0.54 J/m²). The dipole is unchecked. Where two metals' barriers were calculated to differ by 0.65 eV or more, the measured difference was typically a third of that, so a ranking of metals is the calculation's, and may not hold in real contacts. The 25 electron barriers that were calculated at 0.6 eV or less, with 1.5 eV or more for holes, were 0.5 eV too low on average. About a fifth of the library was added after this comparison: most of its magnets, ordered alloys and semimetals, every crystal of over 24 atoms, and those with Pr, Nd or a noble gas. Eleven electron barriers with those metals, seven of them Cr's, were then 0.77 eV off, or 0.43 without Cr on BN, which was 2.2 eV too low. Three more were stopped unfinished.", "properties": {"electron barrier": {"bar": "missed, with an error in a change of substrate of 0.63 eV, against a bar of 0.40 and 1.31 for predicting no change", "least_change_taken_as_resolved": "0.65 eV"}, "hole barrier": {"bar": "missed, with an error in a change of substrate of 0.80 eV, against a bar of 0.40 and 1.71 for predicting no change", "least_change_taken_as_resolved": "0.8 eV"}}, "failed": {"a barrier's change between two metals on one substrate": "an error of 0.44 eV, against a bar of 0.40 and 0.38 for predicting no change", "work of separation": "an error in a change of 1.04 J/m², against a bar of 0.45 and 0.54 for predicting no change"}}, "known_limit": "Against measurements of liquid metals on crystals with a gap, this method's works of separation did worse than predicting no change. They are those of ideal, clean faces, and can be many times the measured ones, above all on diamond, SiC and nitrides. Our DFT code often warns that a k-mesh, which is shifted off Γ, lacks the crystal's symmetry. For 107 bulk crystals with that warning, the HSE06 gaps were within 0.1 eV of VASP's. Its effect on the slabs is untested.", "warnings": ["Nothing tests how far the two crystals would react in time, or whether this interface could be grown. Other faces, endings or oxygen contents can give very different values."], "substrate": {"formula": "RbCl", "space_group": "Fm-3m", "lattice_lengths_A": [6.553, 6.553, 6.553], "face": "(100)", "cells_in_the_ending": 1, "outer_planes_before_relaxing": "RbCl, RbCl at 3.3 Å", "on_the_relaxed_bare_face": "each element's outermost atom lies at a depth of 0.0 Å for Cl and 0.0 Å for Rb", "hse06_gap_eV": 6.29, "r2scan_rvv10_gap_without_spin_orbit_coupling_eV": 5.52, "spin_orbit_coupling_included": true, "bare_ionisation_energy_eV": 6.95, "bare_electron_affinity_eV": 0.66}, "film": {"formula": "TaB2", "space_group": "P6/mmm", "lattice_lengths_A": [3.082, 3.082, 3.31], "face": "(10-11)", "cells_in_the_ending": 1, "outer_planes_before_relaxing": "B, Ta at 0.3 Å, B at 0.7 Å, B at 2.1 Å", "on_the_relaxed_bare_face": "each element's outermost atom lies at a depth of 0.0 Å for B and 0.4 Å for Ta", "note": "The lattice lengths are the unstrained crystal's, and the bare levels the strained film's.", "bare_work_function_eV": 4.47}, "fit": "5 cells of TaB₂(10-11) on 3 of RbCl(100), with [2-1-1-3] along [011], in 64.4 Å² and 126 atoms; the film is strained by +3.4% and −4.9% in the plane and +0.9% along its normal", "values": {"electron_barrier_eV": 2.4, "hole_barrier_eV": 3.9, "work_of_separation_J_per_m2": 0.35, "shortest_distance_across_A": 2.76, "interface_dipole_eV": 1.41}, "standard_errors": {}, "definitions": {"electron_barrier_eV": "The substrate's conduction edge less the Fermi level.", "hole_barrier_eV": "The Fermi level less the substrate's valence edge.", "work_of_separation_J_per_m2": "The energy to part the interface into two relaxed slabs, with the film still strained.", "shortest_distance_across_A": "The shortest distance between an atom of the substrate and one of the film.", "interface_dipole_eV": "How far joining raises the film's levels against the substrate's, from where a common vacuum level puts them."}, "search": ["the learned potential PET-MAD, with D3's dispersion, relaxed 32 placings, and has a work of separation of 0.49 J/m² for this one", "RbCl ends, before relaxing and in one cell of its face, in RbCl, RbCl at 3.3 Å", "TaB₂ ends, before relaxing and in one cell of its face, in B, Ta at 0.3 Å, B at 0.7 Å, B at 2.1 Å"], "other_endings": [], "bonding": "shortest distance across 2.76 Å (Ta–Cl, the film's atom first); contacts within 1.17 times their covalent radii and 0.7 Å of both atoms' shortest: Ta–Cl 1.6 per nm² at 2.76 Å, B–Rb 4.7 per nm² at 3.19–3.42 Å, Ta–Rb 4.7 per nm² at 3.70–4.26 Å", "structure": {"cell_A": [[4.634, 0.0, 0.0], [0.0, 13.902, 0.0], [0.0, 0.0, 44.8]], "symbols": "Rb Cl Rb Cl Rb Cl Rb Cl Rb Cl Rb Cl Rb Cl Rb Cl Rb Cl Rb Cl Rb Cl Rb Cl Rb Cl Rb Cl Rb Cl Rb Cl Rb Cl Rb Cl B Ta B B Ta B B Ta B B Ta B B Ta B B Ta B B Ta B B Ta B B Ta B B Ta B B Ta B B Ta B B Ta B B Ta B B Ta B B Ta B B Ta B B Ta B B Ta B B Ta B B Ta B B Ta B B Ta B B Ta B B Ta B B Ta B B Ta B B Ta B B Ta B B Ta B", "substrate_atoms": 36, "positions_from_the_learned_potential_A": [[2.31, 2.32, 7.16], [4.63, 0.0, 7.15], [0.01, 0.01, 10.41], [2.32, 2.32, 10.4], [2.32, 2.32, 13.7], [0.0, 0.0, 13.7], [0.0, 0.0, 16.98], [2.32, 2.32, 16.98], [2.37, 2.31, 20.28], [0.03, 13.88, 20.46], [0.34, 0.05, 23.75], [2.88, 2.35, 24.11], [2.31, 6.95, 7.16], [4.63, 4.64, 7.15], [0.01, 4.64, 10.41], [2.32, 6.96, 10.4], [2.32, 6.95, 13.7], [0.0, 4.63, 13.7], [0.0, 4.63, 16.98], [2.32, 6.95, 16.98], [2.33, 6.92, 20.11], [0.03, 4.54, 20.28], [0.14, 4.74, 23.58], [2.23, 6.91, 23.16], [2.31, 11.59, 7.16], [4.63, 9.27, 7.15], [0.01, 9.28, 10.41], [2.32, 11.59, 10.4], [2.32, 11.58, 13.7], [0.0, 9.27, 13.7], [0.0, 9.27, 16.98], [2.32, 11.58, 16.98], [2.32, 11.55, 20.27], [0.0, 9.31, 20.25], [4.39, 9.03, 23.52], [1.9, 11.2, 24.25], [0.49, 1.96, 37.65], [3.88, 3.92, 37.24], [1.59, 3.14, 37.21], [2.64, 2.79, 35.59], [0.4, 1.99, 35.24], [2.74, 1.21, 34.9], [0.12, 3.63, 33.51], [2.48, 2.84, 33.16], [0.19, 2.06, 32.81], [1.28, 1.7, 31.42], [4.55, 3.7, 31.06], [2.27, 2.92, 30.71], [3.35, 2.56, 29.31], [1.08, 1.77, 28.99], [4.38, 3.75, 28.62], [0.81, 3.4, 26.99], [3.17, 2.61, 26.9], [0.98, 1.79, 26.62], [1.42, 4.74, 37.65], [0.17, 6.7, 37.24], [2.52, 5.92, 37.21], [3.57, 5.57, 35.59], [1.33, 4.77, 35.24], [3.67, 3.99, 34.9], [1.05, 6.41, 33.51], [3.41, 5.62, 33.16], [1.12, 4.84, 32.81], [2.21, 4.48, 31.42], [0.84, 6.48, 31.07], [3.2, 5.69, 30.72], [4.28, 5.33, 29.33], [1.99, 4.54, 28.97], [0.69, 6.53, 28.65], [1.76, 6.19, 27.03], [4.12, 5.4, 27.01], [1.91, 4.59, 26.59], [2.35, 7.52, 37.65], [1.1, 9.49, 37.24], [3.44, 8.7, 37.21], [4.5, 8.35, 35.59], [2.26, 7.55, 35.24], [4.6, 6.77, 34.9], [1.98, 9.19, 33.51], [4.34, 8.4, 33.16], [2.04, 7.62, 32.81], [3.13, 7.26, 31.42], [1.77, 9.26, 31.06], [4.13, 8.48, 30.72], [0.59, 8.12, 29.33], [2.93, 7.33, 28.99], [1.62, 9.32, 28.63], [2.71, 8.95, 27.02], [0.43, 8.17, 27.01], [2.87, 7.35, 26.59], [3.27, 10.3, 37.65], [2.03, 12.27, 37.24], [4.37, 11.48, 37.21], [0.79, 11.13, 35.59], [3.18, 10.33, 35.24], [0.89, 9.55, 34.9], [2.9, 11.97, 33.51], [0.63, 11.18, 33.16], [2.97, 10.41, 32.81], [4.06, 10.04, 31.42], [2.7, 12.04, 31.06], [0.43, 11.26, 30.72], [1.51, 10.9, 29.31], [3.88, 10.11, 28.99], [2.54, 12.09, 28.64], [3.63, 11.73, 27.07], [1.37, 10.95, 26.9], [3.82, 10.13, 26.61], [4.2, 13.09, 37.65], [2.95, 1.14, 37.24], [0.66, 0.36, 37.21], [1.71, 0.01, 35.59], [4.11, 13.12, 35.24], [1.82, 12.33, 34.9], [3.83, 0.85, 33.51], [1.56, 0.06, 33.16], [3.9, 13.19, 32.81], [0.35, 12.82, 31.42], [3.62, 0.92, 31.06], [1.34, 0.13, 30.72], [2.43, 13.67, 29.33], [0.15, 12.89, 28.99], [3.45, 0.98, 28.63], [4.53, 0.61, 27.05], [2.27, 13.72, 27.02], [0.06, 12.92, 26.63]], "relaxed_positions_A": [[2.31, 2.32, 7.16], [4.63, 0.0, 7.15], [0.01, 0.01, 10.41], [2.32, 2.32, 10.4], [2.32, 2.32, 13.7], [0.0, 0.0, 13.7], [0.0, 0.0, 16.98], [2.32, 2.32, 16.98], [2.32, 2.28, 20.25], [-0.01, 13.8, 20.32], [0.09, 0.04, 23.63], [2.46, 2.23, 23.44], [2.31, 6.95, 7.16], [4.63, 4.64, 7.15], [0.01, 4.64, 10.41], [2.32, 6.96, 10.4], [2.32, 6.95, 13.7], [0.0, 4.63, 13.7], [0.0, 4.63, 16.98], [2.32, 6.95, 16.98], [2.3, 6.89, 20.16], [-0.01, 4.57, 20.19], [0.01, 4.55, 23.49], [2.09, 6.85, 23.24], [2.31, 11.59, 7.16], [4.63, 9.27, 7.15], [0.01, 9.28, 10.41], [2.32, 11.59, 10.4], [2.32, 11.58, 13.7], [0.0, 9.27, 13.7], [0.0, 9.27, 16.98], [2.32, 11.58, 16.98], [2.29, 11.53, 20.3], [-0.03, 9.28, 20.23], [4.28, 9.02, 23.49], [1.82, 11.23, 24.21], [0.51, 1.99, 37.69], [3.9, 3.95, 37.29], [1.61, 3.17, 37.26], [2.66, 2.82, 35.64], [0.42, 2.02, 35.29], [2.76, 1.24, 34.95], [0.14, 3.66, 33.56], [2.5, 2.87, 33.21], [0.21, 2.09, 32.86], [1.3, 1.73, 31.46], [4.56, 3.73, 31.12], [2.29, 2.94, 30.76], [3.39, 2.57, 29.36], [1.11, 1.79, 29.04], [4.44, 3.76, 28.69], [0.85, 3.42, 26.96], [3.21, 2.63, 27.02], [1.02, 1.81, 26.63], [1.44, 4.77, 37.69], [0.19, 6.73, 37.29], [2.54, 5.95, 37.26], [3.59, 5.6, 35.64], [1.35, 4.8, 35.29], [3.69, 4.02, 34.95], [1.07, 6.44, 33.56], [3.43, 5.65, 33.21], [1.13, 4.87, 32.86], [2.22, 4.51, 31.46], [0.86, 6.51, 31.12], [3.22, 5.72, 30.76], [4.32, 5.35, 29.36], [2.04, 4.56, 29.03], [0.75, 6.55, 28.7], [1.78, 6.2, 26.99], [4.15, 5.41, 27.06], [1.95, 4.6, 26.61], [2.36, 7.55, 37.69], [1.12, 9.51, 37.29], [3.46, 8.73, 37.26], [4.51, 8.38, 35.64], [2.27, 7.58, 35.29], [4.61, 6.8, 34.95], [2.0, 9.22, 33.56], [4.36, 8.43, 33.21], [2.06, 7.65, 32.86], [3.15, 7.29, 31.46], [1.78, 9.29, 31.12], [4.16, 8.5, 30.76], [0.63, 8.13, 29.36], [2.97, 7.35, 29.04], [1.67, 9.34, 28.67], [2.73, 8.97, 26.98], [0.46, 8.18, 27.05], [2.9, 7.37, 26.62], [3.29, 10.33, 37.69], [2.04, 12.29, 37.29], [4.39, 11.51, 37.26], [0.81, 11.16, 35.64], [3.2, 10.36, 35.29], [0.91, 9.58, 34.95], [2.92, 12.0, 33.56], [0.65, 11.21, 33.21], [2.99, 10.43, 32.86], [4.08, 10.07, 31.46], [2.71, 12.07, 31.12], [0.45, 11.28, 30.76], [1.55, 10.91, 29.35], [3.92, 10.13, 29.03], [2.59, 12.1, 28.68], [3.66, 11.75, 27.04], [1.41, 10.97, 26.93], [3.83, 10.15, 26.65], [4.22, 13.11, 37.69], [2.97, 1.17, 37.29], [0.68, 0.39, 37.26], [1.73, 0.04, 35.64], [4.13, 13.14, 35.29], [1.83, 12.36, 34.95], [3.85, 0.88, 33.56], [1.57, 0.09, 33.21], [3.92, 13.21, 32.86], [0.37, 12.85, 31.46], [3.63, 0.95, 31.12], [1.37, 0.16, 30.76], [2.47, 13.69, 29.36], [0.2, 12.89, 29.03], [3.51, 0.99, 28.69], [4.55, 0.64, 26.99], [2.29, 13.75, 27.05], [0.09, 12.95, 26.65]], "largest_force_eV_per_A": 0.051}, "run_times": ["structure search with the learned potential PET-MAD and D3 (126 atoms): 132 s on 16 vCPUs (Intel Xeon).", "r²SCAN+rVV10 potentials and edges of a bulk crystal in our DFT code (2 atoms): 4 s on 16 vCPUs (AMD EPYC).", "HSE06 band edges of a bulk crystal in our DFT code (2 atoms): 5 s on 16 vCPUs (AMD EPYC).", "r²SCAN+rVV10 relaxation of a slab in our DFT code, 3 runs (36 to 126 atoms): 28 to 282 s each on 16 vCPUs (AMD EPYC).", "r²SCAN+rVV10 single point of a slab in our DFT code, 3 runs (36 to 126 atoms): 46 to 148 s each on 16 vCPUs (AMD EPYC)."]}